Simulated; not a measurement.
{"subject": "Diffusion of C along the coincidence interface of Ru(0001) with Si-terminated 3C-SiC(111)", "series": ["Solutes and the host's own atoms diffusing along the coincidence interface of Ru(0001) with Si-terminated 3C-SiC(111), in which the moving element changes", "Diffusion of C along interfaces of Ru (hcp), in which the liner or cap changes"], "method": "Plane-wave PAW r²SCAN, at a cutoff of 450 eV, with no spin–orbit coupling, zero-point energy, tunnelling or entropy. The periodic cell has 156 sites and one defect, 9.4 Å from its images. Its size is fixed, as are the atoms at its second interface, 14.8 Å away through the Ru and 10.3 Å on the other side. The perfect crystal's cell has 96 sites, and meshes that are about as dense. A learned potential proposed the defect's forms and the hops between them, some of several atoms at once, from 4.5 Å into the Ru, where heights are negative, to 1.0 Å beyond the interface. The guest wasn't tried on the sites of the SiC or inside that, where it may lie lower. An optimiser of ours then relaxed on r²SCAN's forces the forms that might be lowest, and the forms and saddles of the lowest routes, aiming at 0.03 eV/Å, on 6 k-points and with a Gaussian smearing of 0.25 eV. Those runs had no spin. Hops in which atoms pass from site to site in a ring round the cell were left out. Each relaxed hop was traced from end to end, in steps that move no atom by more than about 1 Å, so a short one may have no points but its ends and its top. No frequencies were calculated. Each energy is a single point on 31 k-points, with a search for lower electronic states, extrapolated from a smearing of 0.15 eV. There the program solves a few k-points and interpolates to the rest, and the search's trials take a coarser mesh. The other methods are such single points on r²SCAN's deciding structures, on 31 k-points, scaled to their own volume of Ru: PBEsol (390 eV, lengths × 0.9954) and RPBE (390 eV, lengths × 1.0116). Lengths, charges and moments are r²SCAN's. A route is a chain of hops that carries C on without end, at least partly along the named direction, and its migration barrier is its highest point over that defect's lowest form. Each activation energy counts from the lowest state in its own cell, so where the interface binds the mover it can have a higher one than the crystal and still carry more. An activation energy adds the cost of forming that defect from the lowest state of C in the same cell, with the host's atoms taken from or given to the perfect crystal. C was made to travel only as an interstitial.", "known_errors": "In random cases without a gap, a second search, twice as hard and on another potential, changed the easiest direction's value by 0.03 eV on average (2% of the mean value), and by over 0.1 eV in 4 of 32, and the other direction's by 0.02 eV on average (1% of the mean value), and by over 0.1 eV in 3 of 32. In tests, mostly of metals' grain boundaries, a new search in a cell of about twice the area changed the easiest direction's value by 0.15 eV on average (8% of the mean value), and by over 0.1 eV in 7 of 12, and the other direction's by 0.13 eV on average (6% of the mean value), and by over 0.1 eV in 3 of 11. One ordered boundary or interface at 0 K isn't a real one, which is more disordered and has many routes.", "lab_check": "This sort missed its lab check, of activation energies along wires' interfaces. Differences between liners or caps were off by 0.39 eV, or 128% of their measured size. Real liners and caps are often amorphous, and ours are crystals.", "clean_interface": {"method": "r²SCAN", "surface_cells_of_wire_and_partner": [4, 3], "angle_between_their_shortest_lattice_vectors_deg": 30.0, "wire_strain_percent": 0, "partner_principal_strains_percent": [1.4, 1.4], "wire_thickness_A": 14.8, "partner_thickness_A": 10.3, "wire_atoms_in_a_full_layer": 12, "wire_atoms_added_at_the_interface": 0, "wires_outer_layers": [{"atoms": 12, "spacing_from_the_partners_first_layer_A": 2.27}], "pairs_across_the_interface": {"Ru-C": {"shortest_A": 2.71}, "Ru-Si": {"shortest_A": 2.44, "within_3.08_A": {"pairs_per_nm2": 23.7, "mean_A": 2.65}}}, "work_of_separation_J_m2": 4.11, "work_of_parting_one_layer_within_the_wire_J_m2": 5.15, "found_by": "learned potentials' searches over translations and the number of the wire's atoms, with the lowest forms relaxed in r²SCAN. The orientation and termination were chosen, and the interface was kept sharp."}, "in_the_perfect_crystal": [{"defect": "C on a site", "searched": {"PET-MAD": {"starts": 5, "forms": 1}, "r²SCAN": {"forms": 1}}, "forms": [{"form": "A", "C": {"neighbours_A": {"Ru": [1.97, 1.97, 1.98, 1.98, 2.21]}, "next_atom_beyond_those_A": 3.15, "Voronoi_volume_A3": 11.5, "from_the_nearest_Ru_site_A": 1.59, "Bader_charge_e": -0.76}, "over_the_lowest_form_eV": {"r²SCAN": 0.0}}], "lowest_form_over_the_lowest_state_of_C_here_eV": {"r²SCAN": 1.9, "PBEsol": 2.12, "RPBE": 1.84}}, {"defect": "C as an interstitial", "searched": {"PET-MAD": {"starts": 23, "forms": 2, "paths": 15}, "r²SCAN": {"forms": 1, "paths": 1, "further_tops_looked_at": 1}}, "forms": [{"form": "A", "C": {"neighbours_A": {"Ru": [2.0, 2.0, 2.0, 2.0, 2.0, 2.0]}, "next_atom_beyond_those_A": 3.34, "Voronoi_volume_A3": 8.0, "Bader_charge_e": -0.9}, "over_the_lowest_form_eV": {"r²SCAN": 0.0}}], "lowest_form_over_the_lowest_state_of_C_here_eV": {"r²SCAN": 0.0, "PBEsol": 0.0, "RPBE": 0.0}, "main_hops": [{"hop": 1, "between_forms": ["A", "A"], "atoms_that_move_A": [["C", 2.13]], "C_at_the_top": {"neighbours_A": {"Ru": [1.83, 1.83, 1.83]}, "next_atom_beyond_those_A": 2.65, "Voronoi_volume_A3": 9.3, "Bader_charge_e": -0.63}, "top_over_its_two_ends_eV": {"r²SCAN": [1.46, 1.46]}, "top_over_the_lowest_form_eV": {"r²SCAN": 1.46}}], "lowest_route_in_any_direction": {"hops_in_a_repeat": 2, "repeat_A": 4.26, "highest_hop": 1, "migration_barrier_eV": {"r²SCAN": 1.46, "PBEsol": 1.58, "RPBE": 1.39}}}], "at_the_interface": [{"defect": "C on a site", "searched": {"PET-OMAD": {"starts": 20, "forms": 5}, "r²SCAN": {"forms": 3}}, "forms": [{"form": "A", "C": {"height_A": -1.86, "neighbours_A": {"Ru": [1.94, 1.96, 1.99, 2.05, 2.2]}, "next_atom_beyond_those_A": 3.15, "Voronoi_volume_A3": 11.7, "from_the_nearest_Ru_site_A": 1.5, "Bader_charge_e": -0.79}, "over_the_lowest_form_eV": {"r²SCAN": 0.0}}], "lowest_form_over_the_lowest_state_of_C_here_eV": {"r²SCAN": 1.24, "PBEsol": 1.44, "RPBE": 1.22}}, {"defect": "C as an interstitial", "searched": {"PET-MAD": {"starts": 74, "forms": 32, "paths": 888}, "r²SCAN": {"forms": 8, "paths": 3, "further_tops_looked_at": 23}}, "forms": [{"form": "A", "C": {"height_A": -1.96, "neighbours_A": {"Ru": [1.95, 1.97, 1.98, 2.02, 2.03, 2.21]}, "next_atom_beyond_those_A": 3.17, "Voronoi_volume_A3": 8.4, "Bader_charge_e": -0.87}, "over_the_lowest_form_eV": {"r²SCAN": 0.0}}, {"form": "B", "C": {"height_A": -2.05, "neighbours_A": {"Ru": [1.95, 1.95, 1.95, 2.05, 2.05, 2.05]}, "next_atom_beyond_those_A": 3.34, "Voronoi_volume_A3": 8.0, "Bader_charge_e": -0.88}, "over_the_lowest_form_eV": {"r²SCAN": 0.13}}, {"form": "C", "C": {"height_A": -0.33, "neighbours_A": {"Si": [1.85], "Ru": [1.88, 1.94, 1.94]}, "next_atom_beyond_those_A": 2.74, "Voronoi_volume_A3": 9.9, "Bader_charge_e": -1.21}, "over_the_lowest_form_eV": {"r²SCAN": 0.17}}, {"form": "D", "C": {"height_A": -2.27, "neighbours_A": {"Ru": [1.85, 1.95, 1.95, 1.95]}, "next_atom_beyond_those_A": 2.9, "Voronoi_volume_A3": 9.9, "Bader_charge_e": -0.67}, "over_the_lowest_form_eV": {"r²SCAN": 0.39}}, {"form": "E", "C": {"height_A": -0.41, "neighbours_A": {"Ru": [1.87, 1.87, 1.87]}, "next_atom_beyond_those_A": 2.32, "Voronoi_volume_A3": 9.3, "Bader_charge_e": -0.73}, "over_the_lowest_form_eV": {"r²SCAN": 0.79}}], "lowest_form_over_the_lowest_state_of_C_here_eV": {"r²SCAN": 0.0, "PBEsol": 0.0, "RPBE": 0.0}, "main_hops": [{"hop": 1, "between_forms": ["A", "D"], "atoms_that_move_A": [["C", 1.44]], "C_at_the_top": {"height_A": -2.17, "neighbours_A": {"Ru": [1.86, 1.91, 1.92]}, "next_atom_beyond_those_A": 2.22, "Voronoi_volume_A3": 9.6, "Bader_charge_e": -0.73}, "top_over_its_two_ends_eV": {"r²SCAN": [0.53, 0.13]}, "top_over_the_lowest_form_eV": {"r²SCAN": 0.53}}, {"hop": 2, "between_forms": ["A", "C"], "atoms_that_move_A": [["C", 2.29]], "C_at_the_top": {"height_A": -1.27, "neighbours_A": {"Ru": [1.85, 1.86, 1.89, 2.04]}, "next_atom_beyond_those_A": 2.7, "Voronoi_volume_A3": 10.2, "Bader_charge_e": -0.69}, "top_over_its_two_ends_eV": {"r²SCAN": [1.15, 0.99]}, "top_over_the_lowest_form_eV": {"r²SCAN": 1.15}}, {"hop": 3, "between_forms": ["E", "C"], "atoms_that_move_A": [["C", 2.56]], "C_at_the_top": {"height_A": -0.31, "neighbours_A": {"Ru": [1.81, 1.86], "Si": [1.9]}, "next_atom_beyond_those_A": 2.43, "Voronoi_volume_A3": 9.9, "Bader_charge_e": -1.15}, "top_over_its_two_ends_eV": {"r²SCAN": [0.49, 1.11]}, "top_over_the_lowest_form_eV": {"r²SCAN": 1.28}}], "lowest_route_along_[2-1-10]": {"hops_in_a_repeat": 6, "repeat_A": {"[2-1-10]": 2.7, "[01-10]": 4.68}, "highest_hop": 3, "migration_barrier_eV": {"r²SCAN": 1.28, "PBEsol": 1.46, "RPBE": 1.24}}, "lowest_route_along_[01-10]": {"hops_in_a_repeat": 6, "repeat_A": {"[2-1-10]": 2.7, "[01-10]": 4.68}, "highest_hop": 3, "migration_barrier_eV": {"r²SCAN": 1.28, "PBEsol": 1.46, "RPBE": 1.24}}}], "result": {"in the perfect crystal": {"carried_in_r²SCAN_by": "C as an interstitial", "activation_energy_eV": {"r²SCAN": 1.46, "PBEsol": 1.58, "RPBE": 1.39}}, "along [2-1-10]": {"carried_in_r²SCAN_by": "C as an interstitial", "activation_energy_eV": {"r²SCAN": 1.28, "PBEsol": 1.46, "RPBE": 1.24}}, "along [01-10]": {"carried_in_r²SCAN_by": "C as an interstitial", "activation_energy_eV": {"r²SCAN": 1.28, "PBEsol": 1.46, "RPBE": 1.24}}, "segregation_energy_eV_negative_if_bound": {"r²SCAN": -0.64, "PBEsol": -0.61, "RPBE": -0.57}, "easiest_top_over_the_lowest_state_in_the_perfect_crystal_eV": {"r²SCAN": 0.64, "PBEsol": 0.85, "RPBE": 0.67}, "easiest_direction_less_the_perfect_crystal_eV": {"r²SCAN": -0.18, "PBEsol": -0.12, "RPBE": -0.15}, "agreement": "The methods agree on the sign. In r²SCAN, PBEsol and RPBE the activation energy is lower along the interface. They span 0.06 eV, or 33% of the largest.", "with_the_segregation_energy_counted": {"about": "That difference plus the segregation energy is the change in the activation energy of the flux of C, while it's dilute and in equilibrium with the perfect crystal. A strongly bound one soon fills its sites, and then gains less.", "easiest_direction_less_the_perfect_crystal_eV": {"r²SCAN": -0.82, "PBEsol": -0.73, "RPBE": -0.73}, "agreement": "The methods agree on the sign. In r²SCAN, PBEsol and RPBE that flux has a lower activation energy along the interface. They span 0.09 eV, or 11% of the largest."}, "log10_rates": {"about": "The common logarithm of (kT/h) exp(−E/kT), per second, with that activation energy as E. The prefactor is assumed, and entropies and correlation are left out, so it may be off by a few powers of ten.", "at_100_C": {"easiest direction": {"r²SCAN": -4.4, "PBEsol": -6.8, "RPBE": -3.9, "spread": 2.9}, "perfect crystal": {"r²SCAN": -6.8, "PBEsol": -8.4, "RPBE": -5.9, "spread": 2.5}}, "at_400_C": {"easiest direction": {"r²SCAN": 3.6, "PBEsol": 2.2, "RPBE": 3.9, "spread": 1.7}, "perfect crystal": {"r²SCAN": 2.2, "PBEsol": 1.3, "RPBE": 2.7, "spread": 1.4}}}}, "structures": {"of": "C as an interstitial, at the interface, relaxed in r²SCAN", "cell_A": [[8.1126, 4.6838, 0.0], [-8.1126, 4.6838, 0.0], [0.0, 0.0, 25.0647]], "interface_at_z_A": 12.53, "symbols": "Ru Ru Ru Ru Si Si Si C C C Ru Ru Ru Ru Si Si Si C C C Ru Ru Ru Ru Si Si Si C C C Ru Ru Ru Ru Ru Ru Ru Ru Ru Ru Ru Ru Ru Ru Ru Ru Ru Ru Ru Ru Ru Ru Ru Ru Si Si Si C C C Si Si Si C C C Si Si Si C C C Ru Ru Ru Ru Ru Ru Ru Ru Ru Ru Ru Ru Ru Ru Ru Ru Ru Ru Ru Ru Ru Ru Ru Ru Si Si Si C C C Si Si Si C C C Si Si Si C C C Ru Ru Ru Ru Ru Ru Ru Ru Ru Ru Ru Ru Ru Ru Ru Ru Ru Ru Ru Ru Ru Ru Ru Ru Si Si Si C C C Si Si Si C C C Si Si Si C C C C", "lowest_form_A": [[-0.41, 3.94, 23.75], [0.94, 1.61, 23.8], [3.64, 1.61, 23.75], [2.3, 3.95, 23.75], [2.74, 1.61, 21.24], [0.05, 0.05, 21.24], [0.04, 3.16, 21.24], [-1.76, 3.17, 21.89], [0.94, 1.61, 21.71], [3.65, 0.05, 21.92], [-3.11, 8.63, 23.75], [-1.76, 6.29, 23.8], [0.94, 6.29, 23.75], [-0.4, 8.64, 23.75], [0.03, 6.3, 21.24], [-2.66, 4.74, 21.24], [-2.66, 7.84, 21.24], [-4.46, 7.85, 21.89], [-1.76, 6.29, 21.71], [0.94, 4.73, 21.92], [2.3, 8.63, 23.75], [3.65, 6.29, 23.8], [6.34, 6.29, 23.75], [5.0, 8.64, 23.75], [5.44, 6.3, 21.24], [2.75, 4.74, 21.24], [2.75, 7.84, 21.24], [0.94, 7.85, 21.89], [3.65, 6.29, 21.71], [6.35, 4.73, 21.92], [0.94, 0.04, 0.76], [-0.42, 2.39, 0.76], [2.3, 2.4, 0.76], [3.64, 0.05, 0.77], [-0.42, 3.95, 2.88], [0.93, 1.61, 2.91], [3.64, 1.61, 2.89], [2.29, 3.95, 2.89], [-0.42, 2.4, 5.03], [0.93, 0.04, 5.03], [3.64, 0.05, 5.04], [2.29, 2.4, 5.02], [0.93, 1.62, 7.16], [-0.43, 3.97, 7.13], [2.28, 3.95, 7.16], [3.64, 1.62, 7.17], [-0.41, 2.46, 9.25], [0.96, 0.03, 9.25], [3.61, 0.06, 9.28], [2.27, 2.39, 9.28], [0.98, 1.68, 11.88], [-0.42, 3.98, 11.37], [2.29, 3.99, 11.36], [3.58, 1.61, 11.35], [2.87, 1.6, 13.71], [-2.67, 4.68, 13.67], [0.02, 3.23, 13.7], [-1.75, 3.17, 14.39], [0.97, 1.6, 14.21], [3.67, 0.03, 14.39], [3.66, 0.04, 16.24], [-1.75, 3.17, 16.25], [0.96, 1.61, 16.18], [-0.83, 1.61, 16.83], [1.85, 0.06, 16.83], [1.85, 3.15, 16.83], [1.85, 3.16, 18.72], [-0.84, 1.61, 18.73], [1.85, 0.06, 18.73], [0.04, 0.03, 19.34], [0.04, 3.19, 19.34], [2.77, 1.6, 19.34], [-1.76, 4.72, 0.76], [-3.13, 7.08, 0.76], [-0.4, 7.08, 0.76], [0.94, 4.73, 0.77], [-3.12, 8.64, 2.88], [-1.77, 6.29, 2.9], [0.93, 6.29, 2.89], [-0.42, 8.64, 2.89], [-3.13, 7.08, 5.03], [-1.78, 4.73, 5.02], [0.93, 4.74, 5.04], [-0.42, 7.08, 5.02], [-1.78, 6.29, 7.17], [-3.14, 8.64, 7.16], [-0.43, 8.62, 7.16], [0.93, 6.29, 7.17], [-3.13, 7.09, 9.3], [-1.79, 4.73, 9.29], [0.91, 4.72, 9.28], [-0.44, 7.05, 9.26], [-1.8, 6.28, 11.43], [-3.14, 8.59, 11.38], [-0.43, 8.57, 11.47], [0.87, 6.29, 11.34], [0.11, 6.29, 13.67], [-5.38, 9.36, 13.67], [-2.66, 7.9, 13.68], [-4.44, 7.86, 14.38], [-1.74, 6.29, 14.23], [0.96, 4.73, 14.38], [0.96, 4.73, 16.24], [-4.45, 7.85, 16.24], [-1.75, 6.29, 16.18], [-3.54, 6.29, 16.84], [-0.85, 4.74, 16.84], [-0.85, 7.84, 16.84], [-0.86, 7.84, 18.73], [-3.55, 6.29, 18.73], [-0.86, 4.74, 18.73], [-2.67, 4.71, 19.34], [-2.66, 7.87, 19.34], [0.07, 6.29, 19.34], [3.65, 4.72, 0.76], [2.28, 7.08, 0.76], [5.0, 7.08, 0.76], [6.35, 4.73, 0.77], [2.29, 8.64, 2.88], [3.64, 6.29, 2.9], [6.34, 6.29, 2.89], [4.99, 8.64, 2.88], [2.28, 7.07, 5.03], [3.63, 4.73, 5.02], [6.34, 4.73, 5.04], [4.99, 7.08, 5.02], [3.62, 6.3, 7.17], [2.29, 8.64, 7.12], [4.97, 8.64, 7.17], [6.33, 6.3, 7.16], [2.27, 7.09, 9.29], [3.62, 4.74, 9.29], [6.3, 4.71, 9.26], [4.94, 7.08, 9.26], [3.59, 6.29, 11.42], [2.32, 8.59, 11.38], [4.98, 8.68, 11.35], [6.19, 6.35, 11.4], [5.51, 6.29, 13.7], [0.03, 9.32, 13.73], [2.74, 7.89, 13.69], [0.98, 7.83, 14.4], [3.66, 6.28, 14.24], [6.37, 4.73, 14.4], [6.36, 4.73, 16.25], [0.96, 7.84, 16.25], [3.66, 6.29, 16.19], [1.87, 6.29, 16.85], [4.55, 4.74, 16.84], [4.56, 7.84, 16.84], [4.55, 7.84, 18.73], [1.86, 6.29, 18.73], [4.55, 4.74, 18.73], [2.74, 4.71, 19.34], [2.74, 7.87, 19.34], [5.48, 6.29, 19.34], [-0.28, 0.92, 10.57]], "top_of_the_easiest_route_A": [[-0.41, 3.94, 23.75], [0.94, 1.61, 23.8], [3.64, 1.61, 23.75], [2.3, 3.95, 23.75], [2.74, 1.61, 21.24], [0.05, 0.05, 21.24], [0.04, 3.16, 21.24], [-1.76, 3.17, 21.89], [0.94, 1.61, 21.71], [3.65, 0.05, 21.92], [-3.11, 8.63, 23.75], [-1.76, 6.29, 23.8], [0.94, 6.29, 23.75], [-0.4, 8.64, 23.75], [0.03, 6.3, 21.24], [-2.66, 4.74, 21.24], [-2.66, 7.84, 21.24], [-4.46, 7.85, 21.89], [-1.76, 6.29, 21.71], [0.94, 4.73, 21.92], [2.3, 8.63, 23.75], [3.65, 6.29, 23.8], [6.34, 6.29, 23.75], [5.0, 8.64, 23.75], [5.44, 6.3, 21.24], [2.75, 4.74, 21.24], [2.75, 7.84, 21.24], [0.94, 7.85, 21.89], [3.65, 6.29, 21.71], [6.35, 4.73, 21.92], [0.96, 0.03, 0.76], [-0.41, 2.39, 0.76], [2.32, 2.39, 0.76], [3.66, 0.04, 0.76], [-0.38, 3.94, 2.88], [0.97, 1.6, 2.89], [3.67, 1.6, 2.88], [2.32, 3.94, 2.88], [-0.38, 2.38, 5.01], [0.98, 0.02, 5.01], [3.69, 0.03, 5.02], [2.34, 2.37, 5.02], [0.98, 1.58, 7.14], [-0.36, 3.93, 7.16], [2.35, 3.92, 7.15], [3.71, 1.58, 7.15], [-0.33, 2.38, 9.29], [1.0, 0.03, 9.26], [3.73, 0.0, 9.25], [2.35, 2.29, 9.24], [1.02, 1.55, 11.42], [-0.26, 3.9, 11.39], [2.59, 3.76, 11.22], [3.69, 1.5, 11.36], [2.75, 1.61, 13.66], [-2.75, 4.71, 13.66], [-0.06, 3.23, 13.72], [-1.83, 3.18, 14.38], [0.89, 1.63, 14.23], [3.6, 0.07, 14.38], [3.61, 0.06, 16.24], [-1.81, 3.18, 16.25], [0.91, 1.62, 16.18], [-0.88, 1.62, 16.84], [1.8, 0.07, 16.84], [1.8, 3.17, 16.85], [1.82, 3.16, 18.74], [-0.87, 1.62, 18.73], [1.82, 0.06, 18.73], [0.01, 0.04, 19.34], [0.01, 3.19, 19.34], [2.74, 1.61, 19.34], [-1.75, 4.71, 0.76], [-3.11, 7.07, 0.76], [-0.39, 7.08, 0.76], [0.96, 4.73, 0.76], [-3.09, 8.62, 2.88], [-1.74, 6.28, 2.89], [0.97, 6.28, 2.88], [-0.38, 8.62, 2.88], [-3.08, 7.06, 5.01], [-1.72, 4.71, 5.02], [0.98, 4.71, 5.02], [-0.37, 7.06, 5.01], [-1.72, 6.26, 7.14], [-3.06, 8.61, 7.14], [-0.35, 8.6, 7.15], [1.0, 6.28, 7.15], [-3.04, 7.04, 9.26], [-1.68, 4.71, 9.29], [1.02, 4.72, 9.24], [-0.37, 7.05, 9.25], [-1.72, 6.26, 11.42], [-2.98, 8.57, 11.31], [-0.34, 8.7, 11.33], [0.91, 6.44, 11.38], [0.03, 6.32, 13.72], [-5.5, 9.43, 13.9], [-2.74, 7.93, 13.65], [-4.54, 7.88, 14.36], [-1.83, 6.32, 14.24], [0.82, 4.75, 14.49], [0.88, 4.74, 16.32], [-4.51, 7.87, 16.24], [-1.8, 6.31, 16.19], [-3.59, 6.31, 16.84], [-0.93, 4.76, 16.87], [-0.9, 7.86, 16.84], [-0.89, 7.85, 18.73], [-3.58, 6.3, 18.73], [-0.9, 4.75, 18.74], [-2.7, 4.72, 19.35], [-2.69, 7.88, 19.34], [0.04, 6.3, 19.34], [3.66, 4.71, 0.76], [2.3, 7.07, 0.76], [5.02, 7.08, 0.76], [6.36, 4.73, 0.76], [2.32, 8.62, 2.88], [3.67, 6.28, 2.89], [6.38, 6.28, 2.88], [5.03, 8.63, 2.88], [2.33, 7.06, 5.01], [3.68, 4.71, 5.01], [6.39, 4.72, 5.02], [5.04, 7.06, 5.02], [3.69, 6.28, 7.13], [2.35, 8.62, 7.15], [5.07, 8.6, 7.16], [6.42, 6.28, 7.16], [2.35, 7.05, 9.25], [3.74, 4.73, 9.21], [6.43, 4.72, 9.24], [5.06, 7.03, 9.27], [3.73, 6.27, 11.37], [2.4, 8.58, 11.34], [5.11, 8.63, 11.34], [6.36, 6.28, 11.35], [5.45, 6.3, 13.66], [-0.04, 9.39, 13.67], [2.67, 7.92, 13.68], [0.9, 7.88, 14.38], [3.59, 6.32, 14.27], [6.3, 4.75, 14.38], [6.31, 4.74, 16.24], [0.91, 7.87, 16.24], [3.61, 6.32, 16.21], [1.82, 6.31, 16.86], [4.5, 4.75, 16.84], [4.5, 7.86, 16.85], [4.52, 7.86, 18.74], [1.83, 6.3, 18.74], [4.52, 4.74, 18.73], [2.72, 4.72, 19.34], [2.72, 7.88, 19.35], [5.45, 6.3, 19.34], [1.73, 5.0, 12.22]]}, "run_times": ["search for forms and paths on the learned potential PET-OMAD, 2 runs (156 atoms): 3 to 292 s each on 8 vCPUs (AMD EPYC).", "search for forms and paths on the learned potential PET-MAD (157 atoms): 8,594 s on 16 vCPUs (AMD EPYC).", "r²SCAN relaxations of forms, paths and saddles in the DFT code, 36 runs (96 to 157 atoms): 217 to 3,479 s each on 8 vCPUs (AMD EPYC, Intel Xeon).", "r²SCAN single point, with a search for lower electronic states, in the DFT code, 9 runs (156 to 157 atoms): 47 to 57 s each on one H100.", "PBEsol stresses of the perfect crystal, for its lattice, in the DFT code (2 atoms): 13 s on 16 vCPUs (AMD EPYC).", "PBEsol single point, with a search for lower electronic states, in the DFT code, 3 runs (156 to 157 atoms): 24 to 34 s each on one H100.", "RPBE stresses of the perfect crystal, for its lattice, in the DFT code (2 atoms): 13 s on 16 vCPUs (AMD EPYC).", "RPBE single point, with a search for lower electronic states, in the DFT code, 3 runs (156 to 157 atoms): 22 to 25 s each on one H100.", "search for forms and paths on the learned potential PET-MAD, 15 runs (96 to 157 atoms): 2 to 1,997 s each on 8 vCPUs (AMD EPYC, Intel Xeon).", "r²SCAN single point, with a search for lower electronic states, in the DFT code (156 atoms): 41 s on one H200.", "PBEsol single point, with a search for lower electronic states, in the DFT code (156 atoms): 254 s on 16 vCPUs (AMD EPYC).", "RPBE single point, with a search for lower electronic states, in the DFT code (156 atoms): 266 s on 16 vCPUs (AMD EPYC).", "r²SCAN single point, with a search for lower electronic states, in the DFT code, 4 runs (96 to 97 atoms): 676 to 835 s each on 8 vCPUs (AMD EPYC).", "PBEsol single point, with a search for lower electronic states, in the DFT code, 4 runs (96 to 97 atoms): 264 to 1,004 s each on 8 vCPUs (AMD EPYC, Intel Xeon).", "RPBE single point, with a search for lower electronic states, in the DFT code, 4 runs (96 to 97 atoms): 291 to 504 s each on 8 vCPUs (AMD EPYC, Intel Xeon)."]}